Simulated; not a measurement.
{"formula": "Ba2Ca2P2Se", "space_group": "I4/mmm", "property": "band gap", "method": {"name": "HSE06, without phonons or spin–orbit coupling, but for the values that name the coupling", "program": "dft", "known_error": "In our tests on 150 semiconductors to which it gave 1 to 4 eV, HSE06 missed the measured gap by 0.3 eV on average, and was up to about 1 eV too narrow in ionic ones."}, "notes": ["HSE06's band edges were sought on its k-mesh, at points where the ground state's bands lie at or near their edges, and where its own levels pointed to a narrower gap. So a place that symmetry doesn't fix is usually taken from those bands, and is only rough.", "Coordinates of k are in the reciprocal axes of the conventional cell."], "values": {"band_gap_eV": 1.01, "gap_type": "indirect", "valence_top_at": "near k = (0.12, 0.04, 0)", "conduction_bottom_at": "zone-boundary point k = (0, 0, 1)", "least_direct_gap_eV": 1.16, "least_direct_gap_at": "zone-boundary point k = (0, 0, 1)", "band_gap_with_spin_orbit_eV": 1.0}, "structure": {"cell": {"a": 5.207, "c": 16.902}, "sites": [["Ba", "4e", 0, 0, 0.1854], ["Ca", "4c", 0, 0.5, 0], ["P", "4e", 0, 0, 0.3754], ["Se", "2a", 0, 0, 0]], "relaxed_in": "r²SCAN+rVV10", "starting_structure": "a guess, made by putting other elements into a structure that a learned potential had relaxed, and scaling its cell"}, "ground_state": {"method": "r²SCAN+rVV10", "program": "dft", "energy_above_hull_meV_per_atom": 349, "band_gap_eV": 0.64, "magnetic_order": "none"}, "notes_on_the_results": {"notes": ["The gap with spin–orbit coupling is HSE06's, less the 0.01 eV that the coupling takes from the gap in r²SCAN on this structure."]}, "run_times": {"this_property": ["HSE06 single point with band energies (7 atoms, 75 k-points, bands at 5 k-points): 23 s on 16 vCPUs (AMD EPYC).", "r²SCAN single point, 2 runs (7 atoms): 7 s (36 k-points) and 9 s (147 k-points) on 4 vCPUs (AMD EPYC).", "r²SCAN single point with band energies, 2 runs (7 atoms, 100 k-points): 10 s (bands at 13 k-points) and 14 s (bands at 61 k-points) on 4 vCPUs (AMD EPYC).", "r²SCAN+SOC single point with band energies (7 atoms, 75 k-points, with a search for the band edges over many further k-points): 10 s on 16 vCPUs (AMD EPYC).", "Together these used 11 vCPU-minutes.", "Of these, the runs added for a study of the band edges with spin–orbit coupling (methods run: r²SCAN, r²SCAN+SOC) used 5.3 vCPU-minutes.", "A calculation may also rest on runs that weren't added for it."]}}